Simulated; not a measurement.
{"material": "ZrSi2", "structure_type": "C49", "space_group": "Cmcm (63)", "method": "Plane-wave PAW DFT, on a perfect, fully ordered crystal. r²SCAN, PBEsol and RPBE each relaxed it at 0 K within its space group, and searched its primitive cell for a lower electronic or magnetic state. Each keeps its own lattice. The main method is r²SCAN, whose lattice and moments any further method takes, with no such search. Spin–orbit coupling is left out unless it's named. The values are thermal means at 295 K over the interpolated bands' Fermi surface, of both spins. ρλ is the resistivity times the mean free path if every state has the same path, and at equal specularity and reflection a lower one usually means that walls and grain boundaries cost less. Its mean is that of the mean conductivity. The ballistic conductance is per area of the named plane. Sheets are counted in the double-zone scheme where the space group sticks bands together. These values have no lab check of their own.", "conventional_cell_by_method": {"r²SCAN": {"a_A": 3.688, "b_A": 14.8653, "c_A": 3.6664}, "PBEsol": {"a_A": 3.674, "b_A": 14.5726, "c_A": 3.6561}, "RPBE": {"a_A": 3.7237, "b_A": 14.9014, "c_A": 3.696}}, "primitive_cell_in_r²SCAN": {"vectors_A": [[1.844, -7.4326, 0.0], [1.844, 7.4326, 0.0], [0.0, 0.0, 3.6664]], "fractional_sites": [["Zr", 0.8941, 0.1059, 0.25], ["Zr", 0.1059, 0.8941, 0.75], ["Si", 0.4483, 0.5517, 0.75], ["Si", 0.5517, 0.4483, 0.25], ["Si", 0.2502, 0.7498, 0.25], ["Si", 0.7498, 0.2502, 0.75]]}, "by_method": {"r²SCAN": {"rho_lambda_1e-16_ohm_m2": {"along a": 22.0, "along b": 41.1, "along c": 18.3, "mean": 24.1}, "ballistic_conductance_1e15_S_m2": {"(001)": 0.372, "(100)": 0.329, "(010)": 0.208, "(110)": 0.325, "(101)": 0.344, "(011)": 0.367, "(111)": 0.341, "mean over all planes": 0.311}, "area_of_both_spins_per_A2": 12.7, "mean_speed_1e5_m_s": 6.86, "states_per_eV_and_atom": 0.206}, "PBEsol": {"rho_lambda_1e-16_ohm_m2": {"along a": 22.8, "along b": 40.5, "along c": 18.7, "mean": 24.6}, "ballistic_conductance_1e15_S_m2": {"(001)": 0.364, "(100)": 0.318, "(010)": 0.213, "(110)": 0.314, "(101)": 0.338, "(011)": 0.359, "(111)": 0.335, "mean over all planes": 0.305}, "area_of_both_spins_per_A2": 12.4, "mean_speed_1e5_m_s": 6.53, "states_per_eV_and_atom": 0.209}, "RPBE": {"rho_lambda_1e-16_ohm_m2": {"along a": 21.9, "along b": 41.5, "along c": 18.2, "mean": 24.0}, "ballistic_conductance_1e15_S_m2": {"(001)": 0.375, "(100)": 0.331, "(010)": 0.209, "(110)": 0.327, "(101)": 0.346, "(011)": 0.369, "(111)": 0.343, "mean over all planes": 0.312}, "area_of_both_spins_per_A2": 12.7, "mean_speed_1e5_m_s": 6.32, "states_per_eV_and_atom": 0.23}, "r²SCAN with spin–orbit coupling": {"rho_lambda_1e-16_ohm_m2": {"along a": 22.1, "along b": 41.2, "along c": 18.4, "mean": 24.2}, "ballistic_conductance_1e15_S_m2": {"(001)": 0.371, "(100)": 0.329, "(010)": 0.207, "(110)": 0.325, "(101)": 0.343, "(011)": 0.366, "(111)": 0.34, "mean over all planes": 0.31}, "area_of_both_spins_per_A2": 12.6, "mean_speed_1e5_m_s": 6.84, "states_per_eV_and_atom": 0.206}, "LAK": {"rho_lambda_1e-16_ohm_m2": {"along a": 22.1, "along b": 42.5, "along c": 18.2, "mean": 24.2}, "ballistic_conductance_1e15_S_m2": {"(001)": 0.373, "(100)": 0.328, "(010)": 0.204, "(110)": 0.324, "(101)": 0.343, "(011)": 0.368, "(111)": 0.34, "mean over all planes": 0.309}, "area_of_both_spins_per_A2": 12.6, "mean_speed_1e5_m_s": 7.04, "states_per_eV_and_atom": 0.198}, "TASK": {"rho_lambda_1e-16_ohm_m2": {"along a": 23.0, "along b": 43.0, "along c": 18.6, "mean": 24.9}, "ballistic_conductance_1e15_S_m2": {"(001)": 0.364, "(100)": 0.315, "(010)": 0.2, "(110)": 0.311, "(101)": 0.334, "(011)": 0.359, "(111)": 0.331, "mean over all planes": 0.301}, "area_of_both_spins_per_A2": 12.3, "mean_speed_1e5_m_s": 7.4, "states_per_eV_and_atom": 0.181}, "HSE06": {"rho_lambda_1e-16_ohm_m2": {"along a": 21.9, "along b": 41.8, "along c": 18.3, "mean": 24.2}, "ballistic_conductance_1e15_S_m2": {"(001)": 0.372, "(100)": 0.331, "(010)": 0.205, "(110)": 0.327, "(101)": 0.344, "(011)": 0.367, "(111)": 0.341, "mean over all planes": 0.31}, "area_of_both_spins_per_A2": 12.7, "mean_speed_1e5_m_s": 7.64, "states_per_eV_and_atom": 0.185}}, "mean_rho_lambda": {"range_across_methods_as_percent_of_their_mean": 3.7, "over_copper's_in_the_same_functional": {"r²SCAN": 3.67, "PBEsol": 3.78, "RPBE": 3.47, "r²SCAN with spin–orbit coupling": 3.67, "LAK": 3.68, "TASK": 3.79, "HSE06": 3.67}}, "sheets_in_r²SCAN_at_0_K_with_at_least_1_percent_of_the_area": [{"copies": 1, "form": "open", "percent_of_the_area": 57.0, "mean_speed_1e5_m_s": 6.44}, {"copies": 1, "form": "open", "percent_of_the_area": 28.0, "mean_speed_1e5_m_s": 8.0}, {"copies": 2, "form": "closed, around electrons", "percent_of_the_area": 13.0, "mean_speed_1e5_m_s": 6.81}, {"copies": 1, "form": "closed, around electrons", "percent_of_the_area": 1.8, "mean_speed_1e5_m_s": 2.43}], "percent_of_the_projected_states_within_0.1_eV_of_the_Fermi_level_in_r²SCAN": {"Zr s": 1, "Zr p": 1, "Zr d": 60, "Si s": 5, "Si p": 30, "Si d": 4}, "run_times": ["r²SCAN relaxation of the crystal, with a search for lower electronic states, in the DFT code (6 atoms): 172 s on 16 vCPUs (AMD EPYC).", "PBEsol relaxation of the crystal, with a search for lower electronic states, in the DFT code (6 atoms): 87 s on 32 vCPUs (AMD EPYC).", "RPBE relaxation of the crystal, with a search for lower electronic states, in the DFT code (6 atoms): 88 s on 32 vCPUs (AMD EPYC).", "r²SCAN Fermi surface, in the DFT code (6 atoms): 34 s on 16 vCPUs (AMD EPYC).", "PBEsol Fermi surface, in the DFT code (6 atoms): 20 s on 16 vCPUs (AMD EPYC).", "RPBE Fermi surface, in the DFT code (6 atoms): 19 s on 16 vCPUs (AMD EPYC).", "r²SCAN with spin–orbit coupling Fermi surface, in the DFT code (6 atoms): 60 s on 16 vCPUs (AMD EPYC).", "LAK Fermi surface, in the DFT code (6 atoms): 31 s on 16 vCPUs (AMD EPYC).", "TASK Fermi surface, in the DFT code (6 atoms): 29 s on 16 vCPUs (AMD EPYC).", "HSE06 Fermi surface, in the DFT code (6 atoms): 51 s on 16 vCPUs (AMD EPYC)."]}